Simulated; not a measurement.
{"series": "Pairs of Al on a site of Ga with a defect between the sites in crystalline InGaZnO4 with Ga and Zn ordered, at the charge 0", "what_changes": "the partner", "about": "These values are gathered from the members' own records, and the series may have further members that aren't given here. A pair of members is compared in the methods that have both. The methods disagree on it if two put it in opposite orders, each by more than any stated margin, and it's otherwise too close to tell if one is within that margin. Signs are counted likewise. A percentage is null where the mean size is within the margin. Agreement between methods doesn't show that they're right.", "quantities": [{"quantity": "the relaxation volume, in Å³", "methods_and_checks": ["Plane-wave PAW DFT, from supercells' stresses, with each method on its own lattice. Against measurements, and as a share of their mean size, HSE06 missed the volumes of 12 dopants in Si, Ge, GaAs and diamond by 20% on average, the pressure shifts of 16 levels in Si, Ge, GaAs and InP by 19%, and the traceless dipoles of 6 defects in Si and diamond by 26%, with every clear sign right. Most of those levels' shifts are largely the band's own. No other host was checked, and so no oxide or nitride."], "members": [{"member": "an interstitial F", "HSE06": 6.9, "DD-r²SCAN": 6.8, "HSEsol": 6.4}, {"member": "an interstitial O", "HSE06": 6.6, "DD-r²SCAN": 6.5, "r²SCAN": 6.5}], "agreement": {"margin": 0.7, "all methods": {"on_each_member's_sign": {"agree": 2, "disagree": 0}, "on_each_pair's_order": {"agree": 0, "disagree": 0, "too_close_to_tell": 1}}, "DD-r²SCAN against HSE06": {"on_each_member's_sign": {"agree": 2, "disagree": 0}, "on_each_pair's_order": {"agree": 0, "disagree": 0, "too_close_to_tell": 1}, "mean_difference": -0.1, "mean_absolute_difference_as_percent_of_the_mean_size": 1.5, "mean_absolute_difference_in_changes_between_members_as_percent_of_their_mean_size": null}}}]}